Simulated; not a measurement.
{"material": "C2/m Ni₃Sn₄(100) on Pnna SnWO₄(100)", "family": "metals on semiconductors and insulators", "design": {"substrate": "SnWO4", "film": "Ni3Sn4", "fit": 1}, "method": "One abrupt interface between two stoichiometric slabs in vacuum, at 0 K, with the film strained to the substrate. Indices are on the axes of each space group's standard setting. Each crystal was relaxed beforehand in r²SCAN+rVV10 in VASP. The learned potential PET-MAD ranked its faces and endings, and with D3 chose the arrangement, and but for magnetic metals and some other magnets set the film's thinning and inner displacements and each slab's far face, which DFT holds as they are. r²SCAN+rVV10 in our DFT code (PAW, 480 eV, dipole correction) relaxed up to 6 Å on each side of the interface, and the same atoms of each slab alone, for up to three pairs of endings. The values are those of the pair with the highest work of separation less the cost of its two cuts, which is the potential's less what the bare slabs gain in DFT. That pair's bare film is then compared, by its shape, with a table, made once beforehand, of the substrates that this library's calculations relaxed for the same cut of its face. Here the most like of them lies clearly above the lowest in a cell that tiles this one, of those with no more paired anions. So the film is also started from that lowest slab, strained to fit, and relaxed and run in the same way as the search's. It ends 0.33 J/m² lower, so the work of separation, the film's bare levels and the dipole are that film's. Band edges are those of the unstrained bulk crystals in HSE06, plus any spin–orbit shift, lined up by the atoms' potentials in each slab's middle, and followed to the interface along any field there. The spin–orbit shifts of SnWO₄ are from r²SCAN in VASP.", "check_against_measurements": {"summary": "The barriers were compared with published measurements on 249 pairs, whatever face was measured and with a pair's two barriers related by its measured gap, and were 0.45 eV off for electrons and 0.53 for holes (root mean square), with the largest misses on wide gaps. Their differences between two substrates under one metal beat predicting none, though for electrons only narrowly without the gaps of over 5 eV, but those between two metals on one substrate didn't: they were 0.44 eV off against 0.38, though 70% of those measured at 0.2 eV or more had the right sign. The works were compared with those of 62 pairs, mostly from liquid drops on ceramics or glass and then raised by 28% (the median by which the solid metals' calculated surface energies exceed their liquids' measured surface tensions), and were 0.76 J/m² too high on average, most of all on nitrides, SiC and diamond, and their differences were worse than predicting none (1.04 against 0.54 J/m²). The dipole is unchecked. Where two metals' barriers were calculated to differ by 0.65 eV or more, the measured difference was typically a third of that, so a ranking of metals is the calculation's, and may not hold in real contacts. The 25 electron barriers that were calculated at 0.6 eV or less, with 1.5 eV or more for holes, were 0.5 eV too low on average. About a fifth of the library was added after this comparison: most of its magnets, ordered alloys and semimetals, every crystal of over 24 atoms, and those with Pr, Nd or a noble gas. Eleven electron barriers with those metals, seven of them Cr's, were then 0.77 eV off, or 0.43 without Cr on BN, which was 2.2 eV too low. Three more were stopped unfinished.", "properties": {"electron barrier": {"bar": "missed, with an error in a change of substrate of 0.63 eV, against a bar of 0.40 and 1.31 for predicting no change", "least_change_taken_as_resolved": "0.65 eV"}, "hole barrier": {"bar": "missed, with an error in a change of substrate of 0.80 eV, against a bar of 0.40 and 1.71 for predicting no change", "least_change_taken_as_resolved": "0.8 eV"}}, "failed": {"a barrier's change between two metals on one substrate": "an error of 0.44 eV, against a bar of 0.40 and 0.38 for predicting no change", "work of separation": "an error in a change of 1.04 J/m², against a bar of 0.45 and 0.54 for predicting no change"}}, "known_limit": "Against measurements of liquid metals on crystals with a gap, this method's works of separation did worse than predicting no change. They are those of ideal, clean faces, and can be many times the measured ones, above all on diamond, SiC and nitrides.", "warnings": ["Nothing tests how far the two crystals would react in time, or whether this interface could be grown. Other faces, endings or oxygen contents can give very different values."], "caution": "Some of these results are doubtful; see the notes after them.", "substrate": {"formula": "SnWO4", "space_group": "Pnna", "lattice_lengths_A": [5.564, 11.667, 4.98], "face": "(100)", "cells_in_the_ending": 1, "outer_planes_before_relaxing": "O₄, W at 0.3 Å, Sn₂ at 0.8 Å, WO₂ at 1.5 Å", "on_the_relaxed_bare_face": "each element's outermost atom lies at a depth of 0.0 Å for O, 1.2 Å for Sn and 1.2 Å for W", "hse06_gap_eV": 1.74, "r2scan_rvv10_gap_without_spin_orbit_coupling_eV": 1.25, "spin_orbit_coupling_included": true, "bare_ionisation_energy_eV": 6.58, "bare_electron_affinity_eV": 4.84}, "film": {"formula": "Ni3Sn4", "space_group": "C2/m", "lattice_lengths_A": [12.135, 4.041, 5.201], "face": "(100)", "cells_in_the_ending": 1, "outer_planes_before_relaxing": "Ni, Sn at 0.8 Å, Sn at 2.0 Å, Ni at 2.5 Å", "on_the_relaxed_bare_face": "each element's outermost atom lies at a depth of 0.0 Å for Sn and 0.3 Å for Ni", "note": "The lattice lengths are the unstrained crystal's, and the bare levels the strained film's.", "bare_work_function_eV": 4.43}, "fit": "3 cells of Ni₃Sn₄(100) on 1 of SnWO₄(100), with [001] along [001], in 58.1 Å² and 138 atoms; the film is strained by −3.8% and −4.2% in the plane and +3.9% along its normal", "values": {"electron_barrier_eV": 0.17, "hole_barrier_eV": 1.56, "work_of_separation_J_per_m2": 0.55, "shortest_distance_across_A": 1.92, "interface_dipole_eV": -0.59}, "standard_errors": {"electron_barrier_eV": 0.2, "hole_barrier_eV": 0.2, "interface_dipole_eV": 0.2}, "definitions": {"electron_barrier_eV": "The substrate's conduction edge less the Fermi level.", "hole_barrier_eV": "The Fermi level less the substrate's valence edge.", "work_of_separation_J_per_m2": "The energy to part the interface into two relaxed slabs, with the film still strained.", "shortest_distance_across_A": "The shortest distance between an atom of the substrate and one of the film.", "interface_dipole_eV": "How far joining raises the film's levels against the substrate's, from where a common vacuum level puts them.", "standard_errors": "Rough allowances for tied endings, a field in a slab, charge in r²SCAN's bands or a semimetal's gap on the k-mesh. They aren't statistical, and leave out the method's own error."}, "search": ["the learned potential PET-MAD, with D3's dispersion, relaxed 40 placings of 3 pairs of endings, and has a work of separation of 0.89 J/m² for this one, against its own bare slabs", "SnWO₄ ends, before relaxing and in one cell of its face, in O₄, W at 0.3 Å, Sn₂ at 0.8 Å, WO₂ at 1.5 Å", "Ni₃Sn₄ ends, before relaxing and in one cell of its face, in Ni, Sn at 0.8 Å, Sn at 2.0 Å, Ni at 2.5 Å"], "other_endings": ["with Ni₃Sn₄ ending in Sn, Ni at 0.8 Å, Sn at 1.7 Å, Sn at 2.9 Å, the search's own cells rank 0.26 J/m² behind in the same DFT, and that pair was taken no further", "with Ni₃Sn₄ ending in Sn, Ni at 0.5 Å, Ni at 1.3 Å, Sn at 1.8 Å, the search's own cells rank 0.32 J/m² behind in the same DFT, and that pair was taken no further"], "bonding": "shortest distance across 1.92 Å (Ni–O, the film's atom first); contacts within 1.17 times their covalent radii and 0.7 Å of both atoms' shortest: Ni–O 6.9 per nm² at 1.92–2.06 Å, Ni–W 5.2 per nm² at 2.52–2.67 Å", "structure": {"cell_A": [[4.98, 0.0, 0.0], [0.0, 11.667, 0.0], [0.0, 0.0, 48.0]], "symbols": "O O O O W Sn Sn W O O O O O O O O W Sn Sn W O O O O O O O O W Sn Sn W O O O O O O O O W Sn Sn W O O O O O O O O W Sn Sn W O O O O O O O O W Sn Sn W O O O O O O O O W Sn Sn W O O O O O O O O W Sn Sn W O O O O Sn Sn Ni Ni Sn Sn Ni Sn Sn Ni Ni Sn Sn Ni Sn Sn Ni Ni Sn Sn Ni Sn Sn Ni Ni Sn Sn Ni Sn Sn Ni Ni Sn Sn Ni Sn Sn Ni Ni Sn Sn Ni", "substrate_atoms": 96, "positions_from_the_learned_potential_A": [[0.49, 1.61, 6.87], [2.01, 4.2, 6.87], [4.96, 8.18, 7.38], [2.47, 9.31, 7.34], [1.25, 2.91, 7.8], [4.01, 0.01, 7.97], [3.47, 5.82, 7.96], [1.24, 8.74, 8.42], [4.96, 3.7, 8.78], [2.51, 2.12, 8.8], [0.52, 10.53, 8.87], [1.98, 6.97, 8.87], [4.59, 1.29, 9.85], [2.89, 4.54, 9.85], [0.02, 8.2, 10.2], [2.48, 9.29, 10.18], [3.74, 2.91, 10.36], [1.12, 11.55, 10.81], [1.38, 5.95, 10.81], [3.74, 8.75, 11.32], [4.97, 3.48, 11.52], [2.51, 2.35, 11.53], [4.47, 10.47, 11.69], [3.0, 7.03, 11.69], [0.49, 1.22, 12.81], [2.0, 4.62, 12.81], [4.98, 8.19, 12.96], [2.49, 9.31, 12.96], [1.24, 2.92, 13.15], [3.88, 0.0, 13.65], [3.59, 5.83, 13.65], [1.24, 8.75, 14.14], [4.98, 3.47, 14.34], [2.49, 2.36, 14.34], [0.49, 10.45, 14.48], [2.0, 7.05, 14.48], [4.49, 1.22, 15.59], [2.98, 4.62, 15.59], [0.0, 8.19, 15.74], [2.49, 9.31, 15.74], [3.73, 2.92, 15.93], [1.1, 0.0, 16.43], [1.39, 5.83, 16.43], [3.73, 8.75, 16.93], [0.0, 3.47, 17.12], [2.49, 2.36, 17.12], [4.49, 10.45, 17.27], [2.98, 7.05, 17.27], [0.49, 1.22, 18.37], [2.0, 4.62, 18.37], [4.98, 8.19, 18.52], [2.49, 9.31, 18.52], [1.24, 2.92, 18.71], [3.88, 0.0, 19.21], [3.59, 5.83, 19.21], [1.24, 8.75, 19.71], [4.98, 3.47, 19.9], [2.49, 2.36, 19.9], [0.49, 10.45, 20.05], [2.0, 7.05, 20.05], [4.49, 1.22, 21.15], [2.98, 4.62, 21.15], [0.0, 8.19, 21.3], [2.49, 9.31, 21.3], [3.73, 2.92, 21.49], [1.1, 0.0, 21.99], [1.39, 5.83, 21.99], [3.73, 8.75, 22.49], [0.0, 3.47, 22.68], [2.49, 2.36, 22.68], [4.49, 10.45, 22.83], [2.98, 7.05, 22.83], [0.49, 1.2, 23.95], [2.01, 4.61, 23.99], [0.06, 8.18, 24.07], [2.55, 9.28, 24.19], [1.22, 2.91, 24.3], [3.84, 0.05, 24.71], [3.61, 5.75, 24.8], [1.24, 8.73, 25.28], [4.89, 3.47, 25.39], [2.39, 2.38, 25.56], [0.45, 10.43, 25.64], [2.02, 7.06, 25.74], [4.42, 1.18, 26.69], [3.02, 4.65, 26.79], [4.9, 8.06, 26.82], [2.24, 9.36, 27.05], [3.75, 2.9, 27.13], [1.04, 11.67, 27.45], [1.46, 5.83, 27.59], [3.68, 8.74, 27.93], [0.15, 3.41, 28.14], [2.67, 2.43, 28.47], [4.44, 10.41, 28.3], [2.95, 7.12, 28.56], [4.72, 8.86, 41.13], [2.51, 6.91, 40.15], [0.08, 6.91, 39.33], [3.62, 8.85, 38.58], [1.17, 8.85, 38.06], [3.89, 6.91, 36.91], [2.56, 8.85, 35.97], [1.19, 10.83, 35.07], [3.97, 8.87, 33.92], [1.5, 8.85, 33.46], [0.07, 10.78, 32.59], [2.55, 6.78, 32.11], [0.96, 8.8, 30.79], [3.88, 7.53, 30.16], [4.72, 1.08, 41.13], [2.51, 10.8, 40.15], [0.08, 10.8, 39.33], [3.62, 1.07, 38.58], [1.17, 1.07, 38.06], [3.89, 10.8, 36.91], [2.56, 1.07, 35.97], [1.21, 3.0, 35.1], [3.95, 1.16, 33.87], [1.46, 1.14, 33.3], [4.97, 3.04, 32.33], [2.58, 10.89, 32.0], [0.16, 0.96, 30.72], [4.05, 10.29, 30.13], [4.72, 4.97, 41.13], [2.51, 3.02, 40.15], [0.08, 3.02, 39.33], [3.62, 4.96, 38.58], [1.17, 4.96, 38.06], [3.89, 3.02, 36.91], [2.56, 4.96, 35.97], [1.18, 6.88, 35.1], [3.96, 4.86, 33.9], [1.45, 4.89, 33.38], [0.04, 6.93, 32.61], [2.47, 3.06, 31.77], [0.09, 5.19, 30.69], [3.97, 3.07, 29.81]], "relaxed_positions_A": [[0.49, 1.61, 6.87], [2.01, 4.2, 6.87], [4.96, 8.18, 7.38], [2.47, 9.31, 7.34], [1.25, 2.91, 7.8], [4.01, 0.01, 7.97], [3.47, 5.82, 7.96], [1.24, 8.74, 8.42], [4.96, 3.7, 8.78], [2.51, 2.12, 8.8], [0.52, 10.53, 8.87], [1.98, 6.97, 8.87], [4.59, 1.29, 9.85], [2.89, 4.54, 9.85], [0.02, 8.2, 10.2], [2.48, 9.29, 10.18], [3.74, 2.91, 10.36], [1.12, 11.55, 10.81], [1.38, 5.95, 10.81], [3.74, 8.75, 11.32], [4.97, 3.48, 11.52], [2.51, 2.35, 11.53], [4.47, 10.47, 11.69], [3.0, 7.03, 11.69], [0.49, 1.22, 12.81], [2.0, 4.62, 12.81], [4.98, 8.19, 12.96], [2.49, 9.31, 12.96], [1.24, 2.92, 13.15], [3.88, 0.0, 13.65], [3.59, 5.83, 13.65], [1.24, 8.75, 14.14], [4.98, 3.47, 14.34], [2.49, 2.36, 14.34], [0.49, 10.45, 14.48], [2.0, 7.05, 14.48], [4.49, 1.22, 15.59], [2.98, 4.62, 15.59], [0.0, 8.19, 15.74], [2.49, 9.31, 15.74], [3.73, 2.92, 15.93], [1.1, 0.0, 16.43], [1.39, 5.83, 16.43], [3.73, 8.75, 16.93], [0.0, 3.47, 17.12], [2.49, 2.36, 17.12], [4.49, 10.45, 17.27], [2.98, 7.05, 17.27], [0.49, 1.22, 18.37], [2.0, 4.62, 18.37], [4.98, 8.19, 18.52], [2.49, 9.31, 18.52], [1.24, 2.92, 18.71], [3.88, 0.0, 19.21], [3.59, 5.83, 19.21], [1.24, 8.75, 19.71], [4.98, 3.47, 19.9], [2.49, 2.36, 19.9], [0.49, 10.45, 20.05], [2.0, 7.05, 20.05], [4.49, 1.22, 21.15], [2.98, 4.62, 21.15], [0.0, 8.19, 21.3], [2.49, 9.31, 21.3], [3.73, 2.92, 21.49], [1.1, 0.0, 21.99], [1.39, 5.83, 21.99], [3.73, 8.75, 22.49], [0.0, 3.47, 22.68], [2.49, 2.36, 22.68], [4.49, 10.45, 22.83], [2.98, 7.05, 22.83], [0.5, 1.2, 23.93], [2.01, 4.61, 23.96], [0.04, 8.19, 24.08], [2.54, 9.28, 24.16], [1.23, 2.92, 24.3], [3.86, 0.05, 24.74], [3.6, 5.77, 24.8], [1.25, 8.75, 25.28], [4.91, 3.48, 25.39], [2.41, 2.38, 25.55], [0.48, 10.46, 25.62], [2.02, 7.06, 25.7], [4.45, 1.19, 26.67], [3.02, 4.65, 26.78], [4.93, 8.1, 26.84], [2.23, 9.34, 27.04], [3.75, 2.92, 27.15], [1.05, 11.68, 27.47], [1.44, 5.85, 27.55], [3.69, 8.75, 27.95], [0.16, 3.41, 28.15], [2.66, 2.42, 28.46], [4.42, 10.46, 28.22], [2.94, 7.09, 28.47], [4.69, 8.84, 41.1], [2.48, 6.89, 40.12], [0.05, 6.89, 39.3], [3.59, 8.84, 38.56], [1.14, 8.84, 38.03], [3.86, 6.89, 36.88], [2.53, 8.83, 35.94], [1.14, 10.81, 35.05], [3.94, 8.86, 33.89], [1.48, 8.84, 33.41], [0.05, 10.76, 32.53], [2.55, 6.77, 32.06], [1.0, 8.78, 30.73], [3.92, 7.46, 30.1], [4.69, 1.06, 41.1], [2.48, 10.78, 40.12], [0.05, 10.78, 39.3], [3.59, 1.06, 38.56], [1.14, 1.06, 38.03], [3.86, 10.78, 36.88], [2.53, 1.06, 35.94], [1.16, 2.99, 35.08], [3.94, 1.14, 33.84], [1.45, 1.13, 33.29], [4.97, 3.02, 32.27], [2.56, 10.89, 31.95], [0.21, 0.91, 30.67], [4.0, 10.17, 30.07], [4.69, 4.95, 41.1], [2.48, 3.0, 40.12], [0.05, 3.0, 39.3], [3.59, 4.95, 38.56], [1.14, 4.95, 38.03], [3.86, 3.0, 36.88], [2.53, 4.95, 35.94], [1.14, 6.88, 35.07], [3.94, 4.85, 33.89], [1.44, 4.88, 33.37], [0.03, 6.91, 32.59], [2.48, 3.05, 31.77], [0.16, 5.16, 30.68], [3.97, 3.03, 29.8]], "largest_force_eV_per_A": 0.047}, "notes_on_the_results": {"warnings": ["The Fermi level has reached r²SCAN's own conduction band, whose carriers hold it back, so the barriers are less sure. The edges are read just behind the relaxed atoms.", "Alone, the slab of Ni₃Sn₄ has rearranged, moving an atom of Ni by 2.5 Å. Its bare levels are that slab's, and the work is measured against it.", "The joined cell is the search's own, and wasn't started again from the lower bare film, so it may not be the lowest. A lower one would have a higher work, and could have another line-up and dipole.", "The comparison with measurements had each search's own bare slabs and joined cell, so it doesn't test a work that is found this way.", "The comparison with measurements had no search of the whole zone, and took every spin–orbit shift from r²SCAN, so it doesn't test how the edges of SnWO₄ are found here."]}, "run_times": ["structure search with the learned potential PET-MAD and D3 (138 atoms): 564 s on 16 vCPUs (AMD EPYC).", "r²SCAN+rVV10 potentials and edges of a bulk crystal in our DFT code (24 atoms): 9 s on 16 vCPUs (AMD EPYC).", "HSE06 band edges of a bulk crystal in our DFT code (24 atoms): 11 s on 60 vCPUs (AMD EPYC).", "r²SCAN+rVV10 relaxation of a slab in our DFT code, 7 runs (42 to 138 atoms): 41 to 957 s each on 16 vCPUs (AMD EPYC, Intel Xeon).", "r²SCAN+rVV10 single point of a slab in our DFT code, 3 runs (138 atoms): 336 to 546 s each on 60 vCPUs (Intel Xeon).", "r²SCAN+rVV10 single point of a slab in our DFT code, 4 runs (42 to 96 atoms): 55 to 138 s each on 16 vCPUs (AMD EPYC).", "r²SCAN+rVV10 relaxation of the film that starts from the table's slab in our DFT code (42 atoms): 64 s on 16 vCPUs (Intel Xeon).", "r²SCAN+rVV10 single point of the film that starts from the table's slab in our DFT code (42 atoms): 244 s on 16 vCPUs (Intel Xeon).", "HSE06 band edges of SnWO₄, at listed points and over the zone, in our DFT code (24 atoms): 21 s on 16 vCPUs (AMD EPYC)."]}